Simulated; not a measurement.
{"subject": "Segregation of Ga to the Σ5 (210)[001] symmetric tilt boundary of Mo (bcc)", "series": ["Guests at the Σ5 (210)[001] symmetric tilt boundary of Mo (bcc), in which the guest changes", "Ga at the grain boundaries of Mo (bcc), in which the boundary changes", "Ga at the Σ5 (210)[001] symmetric tilt boundary of bcc metals, in which the host changes"], "method": "Plane-wave PAW r²SCAN, at a cutoff of 450 eV, with no spin–orbit coupling, zero-point energy or entropy. The periodic cell has 146 sites and one guest for every 0.89 nm² of the boundary, 7.0 Å from its images. Its size is fixed, and its second boundary, whose atoms are held, is 13.1 Å away. The learned potential PET-MAD proposed forms at the boundary from 38 starts. r²SCAN relaxed 8 of those forms, mostly the likeliest to be lowest. The perfect crystal, in a cell of 128 sites, was searched likewise. The starts had the guest both on sites and in holes, and an atom that it replaces goes to the perfect crystal. A guest beside a vacancy wasn't tried, and a large one may lie lower there. Relaxations ran to 0.015 eV/Å, looser than the program's default, on 4 k-points with a Gaussian smearing of 0.25 eV. Each energy is a single point on 24 k-points, at a smearing of 0.15 eV, with a search for lower electronic states, extrapolated to no smearing. In those the program solves a few k-points and interpolates to the rest, which isn't its default, and the search's trials take a coarser mesh. The other cells' meshes are about as dense. The other methods are such single points on r²SCAN's lowest structures, scaled to their own volume of Mo: PBEsol (300 eV, lengths × 0.9932) and RPBE (300 eV, lengths × 1.008). Neighbours are an element's atoms up to 1.25 times as far as its nearest. A segregation energy is a form's energy less that of the guest's lowest form in the perfect crystal, so a negative one means that the boundary binds it. Whether the guest would dissolve or precipitate isn't tested.", "known_errors": "In our tests on 14 cases in metals, twice the area moved the lowest segregation energy by 0.04 eV on average (6% of the mean size, and at most 0.20 eV), and the change in the work of separation by 0.05 eV on average (5% of the mean size, and at most 0.39 eV). Harder searches on other potentials found a form over 0.05 eV lower, in the bulk or at the boundary, in none of 40 random cases, and on the faces in 1 of 40.", "lab_check": "This sort missed its lab check, of segregation energies in metals. Differences between guests' enthalpies in one metal were off by 0.43 eV, or 139% of their measured size. The median of three of our higher-energy boundaries stood for a polycrystal. Ours is the lowest site's energy at 0 K, while a measurement is made hot, and averages over many sites.", "clean_boundary": {"method": "r²SCAN", "crystal": "bcc", "sigma": 5, "disorientation_deg": 36.87, "energy_J_m2": 2.16, "excess_volume_A": 0.24, "work_of_separation_J_m2": 4.6, "roomiest_hole_radius_A": 2.07, "roomiest_hole_radius_in_the_bulk_A": 1.76, "repeat_in_coincidence_cells": 4, "found_by": "A search of 8,089 trials on interatomic potentials, ranked by the learned PET-MAD, varied the grains' slide, the boundary's number of atoms and its repeat, at the crystal's composition. r²SCAN relaxed the lowest candidates, and this is the lowest of those that ended soundly, or the simplest that ties with it. Another form lies within 3% of its energy."}, "in_the_perfect_crystal": [{"form": "in place of Mo", "r²SCAN": {"site_without_the_guest": {"neighbours": "14 Mo at a mean 2.91 Å", "Voronoi_volume_A3": 15.6}, "guest_to_neighbours_A": {"Mo": [2.76, 2.76, 2.76, 2.76, 2.76, 2.76, 2.76, 2.76, 3.11, 3.11, 3.11, 3.11, 3.11, 3.11]}, "guest_Voronoi_volume_A3": 15.9, "largest_move_of_the_host_A": 0.04, "guest_Bader_charge_e": -0.21}}], "at_the_boundary": [{"form": "in place of Mo, 0.3 Å from the plane", "such_places_per_nm2": 2.25, "r²SCAN": {"site_without_the_guest": {"neighbours": "9 Mo at a mean 2.73 Å", "Voronoi_volume_A3": 15.8}, "guest_off_that_site_A": 0.37, "guest_to_neighbours_A": {"Mo": [2.54, 2.57, 2.58, 2.59, 2.62, 2.74, 2.75, 2.77, 2.83, 3.01]}, "guest_Voronoi_volume_A3": 15.0, "largest_move_of_the_host_A": 0.18, "guest_Bader_charge_e": -0.39, "segregation_energy_eV": -0.69}}, {"form": "in place of Mo, 0.5 Å from the plane", "such_places_per_nm2": 2.25, "r²SCAN": {"site_without_the_guest": {"neighbours": "9 Mo at a mean 2.75 Å", "Voronoi_volume_A3": 16.4}, "guest_off_that_site_A": 0.62, "guest_to_neighbours_A": {"Mo": [2.55, 2.56, 2.59, 2.59, 2.61, 2.74, 2.75, 2.78, 2.82, 3.01]}, "guest_Voronoi_volume_A3": 15.0, "largest_move_of_the_host_A": 0.54, "guest_Bader_charge_e": -0.39, "segregation_energy_eV": -0.69}}, {"form": "in place of Mo, 0.5 Å from the plane", "such_places_per_nm2": 1.13, "r²SCAN": {"site_without_the_guest": {"neighbours": "8 Mo at a mean 2.70 Å", "Voronoi_volume_A3": 16.4}, "guest_off_that_site_A": 0.94, "guest_to_neighbours_A": {"Mo": [2.54, 2.57, 2.58, 2.6, 2.63, 2.73, 2.75, 2.79, 2.82, 3.01]}, "guest_Voronoi_volume_A3": 15.1, "largest_move_of_the_host_A": 0.78, "guest_Bader_charge_e": -0.39, "segregation_energy_eV": -0.66}}, {"form": "in place of Mo, 2.5 Å from the plane (the tightest site)", "such_places_per_nm2": 2.25, "r²SCAN": {"site_without_the_guest": {"neighbours": "13 Mo at a mean 2.85 Å", "Voronoi_volume_A3": 15.2}, "guest_to_neighbours_A": {"Mo": [2.62, 2.63, 2.65, 2.66, 2.77, 2.77, 2.81, 2.82, 2.92, 3.01, 3.09, 3.11, 3.24]}, "guest_Voronoi_volume_A3": 15.3, "largest_move_of_the_host_A": 0.16, "guest_Bader_charge_e": -0.28, "segregation_energy_eV": -0.39}}, {"form": "in place of Mo, 2.5 Å from the plane", "such_places_per_nm2": 2.25, "r²SCAN": {"site_without_the_guest": {"neighbours": "13 Mo at a mean 2.86 Å", "Voronoi_volume_A3": 15.4}, "guest_to_neighbours_A": {"Mo": [2.62, 2.63, 2.65, 2.66, 2.77, 2.77, 2.81, 2.82, 2.91, 3.01, 3.1, 3.1, 3.23]}, "guest_Voronoi_volume_A3": 15.3, "largest_move_of_the_host_A": 0.48, "guest_Bader_charge_e": -0.28, "segregation_energy_eV": -0.36}}, {"form": "in place of Mo, 2.4 Å from the plane", "such_places_per_nm2": 2.25, "r²SCAN": {"site_without_the_guest": {"neighbours": "13 Mo at a mean 2.88 Å", "Voronoi_volume_A3": 15.8}, "guest_to_neighbours_A": {"Mo": [2.61, 2.64, 2.65, 2.65, 2.77, 2.77, 2.81, 2.82, 2.91, 3.0, 3.09, 3.11, 3.23]}, "guest_Voronoi_volume_A3": 15.3, "largest_move_of_the_host_A": 0.78, "guest_Bader_charge_e": -0.28, "segregation_energy_eV": -0.34}}, {"form": "in place of Mo, 1.4 Å from the plane (the roomiest site)", "such_places_per_nm2": 2.25, "r²SCAN": {"site_without_the_guest": {"neighbours": "15 Mo at a mean 3.06 Å", "Voronoi_volume_A3": 18.1}, "guest_to_neighbours_A": {"Mo": [2.81, 2.82, 2.82, 2.9, 2.9, 3.02, 3.04, 3.08, 3.1, 3.14, 3.16, 3.19, 3.21, 3.45, 3.47]}, "guest_Voronoi_volume_A3": 18.5, "largest_move_of_the_host_A": 0.07, "guest_Bader_charge_e": -0.2, "segregation_energy_eV": -0.12}}], "lowest_form": {"segregation_energy_eV": {"r²SCAN": -0.69, "PBEsol": -0.6, "RPBE": -0.61}, "agreement": "The methods agree on the sign. In r²SCAN, PBEsol and RPBE the boundary binds the guest. They span 0.09 eV, or 13% of the largest."}, "cohesion": {"method": "The cell is parted at the weakest cut that was found for the clean boundary (others may be as weak) by 13 Å of vacuum, with a dipole correction, and relaxed. The change in the work of separation is the guest's energy on the faces less that in its lowest form at the boundary (Rice and Wang's measure), so a positive one strengthens it and a negative one embrittles it. This is ideal brittle parting, with no plasticity, and it matters only as far as the guest gathers there. r²SCAN relaxed 5 of the potential's forms on the faces. Some places that would also draw an added Mo atom out of the perfect crystal aren't counted for an added guest.", "lab_check": "This sort passed its lab check, of the sign of a guest's effect on cohesion in metals. Most of those measurements are loose, and the size of the change is unchecked.", "with_the_guest_in_its_lowest_form_on_or_just_under_either_face": {"form": "in place of Mo, in the outermost plane of a face", "r²SCAN": {"site_without_the_guest": {"neighbours": "5 Mo at a mean 2.63 Å"}, "guest_to_neighbours_A": {"Mo": [2.65, 2.65, 2.72, 2.72, 2.99, 3.06, 3.1]}, "largest_move_of_the_host_A": 0.1, "guest_Bader_charge_e": -0.31, "change_in_work_function_eV": 0.14, "segregation_energy_eV": -1.85}, "change_in_work_of_separation_eV_per_guest": {"r²SCAN": -1.16, "PBEsol": -1.22, "RPBE": -1.17}, "at_this_coverage": {"r²SCAN": {"J_m2": -0.21, "percent_of_the_clean_work": -4.6}}, "agreement": "The methods agree on the sign. In r²SCAN, PBEsol and RPBE it lowers the work of separation of the boundary. They span 0.06 eV, or 5% of the largest."}, "with_the_guest_left_where_that_cut_finds_it": "the same form"}, "structure": {"about": "The lowest form at the boundary, relaxed in r²SCAN, in Å, from the guest outwards. The boundary is normal to z.", "cell": [[12.603, 0.0, 0.0], [0.0, 7.045, 0.0], [0.0, 0.0, 26.192]], "atoms": "Ga 0.00 0.00 0.00; Mo 2.46 0.42 0.51; Mo -2.50 0.37 0.43; Mo -1.52 0.63 -1.99; Mo 0.04 -2.09 1.54; Mo 1.62 0.62 -1.96; Mo -1.51 -2.21 -0.56; Mo 0.02 0.72 2.66; Mo 1.61 -2.19 -0.56; Mo 0.04 2.67 -0.92; Mo 0.05 -1.52 -2.59; Mo -1.55 2.77 1.97; Mo 1.60 2.78 1.99; Mo -3.15 -2.06 1.53; Mo -1.56 -1.40 3.52; Mo 3.22 -2.05 1.53; Mo 1.61 -1.39 3.53; Mo 0.05 1.33 -3.98; Mo -3.14 2.72 -0.95; Mo -3.08 -1.50 -2.58; Mo 3.23 2.70 -0.93; Mo -3.16 0.71 2.89; Mo 3.19 -1.50 -2.56; Mo 3.20 0.72 2.93; Mo -1.52 3.40 -3.23; Mo 1.62 3.40 -3.22; Mo -1.52 -0.80 -4.70; Mo -4.62 0.64 -1.85; Mo 1.64 -0.80 -4.68; Mo 4.96 0.32 0.74; Mo -5.02 0.33 0.67; Mo 4.76 0.63 -1.80; Mo -4.65 -2.09 -0.54; Mo -3.11 1.35 -3.96; Mo 4.76 -2.09 -0.53; Mo 3.22 1.35 -3.94; Mo -1.53 1.41 4.88; Mo 1.58 1.42 4.90; Mo 0.03 3.49 4.16; Mo 0.03 -0.71 5.58; Mo -4.68 2.78 1.97; Mo 4.74 2.79 1.99; Mo -4.72 -1.42 3.56; Mo 0.05 -2.91 -5.37; Mo 4.77 -1.42 3.57; Mo -3.12 3.49 4.19; Mo 3.17 3.50 4.21; Mo -3.13 -0.73 5.63; Mo 3.18 -0.72 5.65; Mo -1.52 2.04 -6.09; Mo 1.63 2.04 -6.07; Mo -4.67 3.43 -3.19; Mo -4.67 -0.79 -4.64; Mo 4.78 3.42 -3.17; Mo 4.79 -0.79 -4.62; Mo 0.06 -0.07 -6.79; Mo -6.27 -2.13 1.53; Mo -3.09 -2.90 -5.35; Mo 3.20 -2.89 -5.34; Mo -6.27 2.68 -0.92; Mo -6.24 -1.47 -2.55; Mo -4.70 1.41 4.94; Mo -6.27 0.72 2.97; Mo 4.75 1.41 4.96; Mo -1.55 -2.83 6.30; Mo 1.60 -2.83 6.31; Mo 0.03 2.10 7.00; Mo -3.09 -0.06 -6.78; Mo 3.21 -0.05 -6.76; Mo -6.25 1.35 -3.91; Mo -1.55 -0.01 7.72; Mo 1.60 -0.01 7.73; Mo -4.67 2.05 -6.03; Mo 1.63 -2.17 -7.47; Mo -1.52 -2.17 -7.49; Mo 4.78 2.05 -6.02; Mo -3.12 2.10 7.02; Mo 3.17 2.10 7.05; Mo -6.28 3.50 4.24; Mo -4.70 -2.84 6.34; Mo 4.75 -2.84 6.35; Mo -6.28 -0.74 5.69; Mo 0.02 -2.11 8.38; Mo 0.06 2.74 -8.20; Mo -6.25 -2.89 -5.32; Mo -4.67 -2.16 -7.43; Mo -4.70 -0.01 7.76; Mo 1.63 0.67 -8.90; Mo 4.78 -2.16 -7.41; Mo -1.51 0.68 -8.94; Mo 4.75 -0.02 7.78; Mo -3.08 2.74 -8.18; Mo 3.20 2.75 -8.16; Mo -6.24 -0.05 -6.74; Mo -3.13 -2.12 8.41; Mo 3.17 -2.12 8.44; Mo -1.55 2.78 9.12; Mo 1.60 2.79 9.14; Mo -6.28 2.09 7.08; Mo 0.07 -1.46 -9.58; Mo 0.03 0.70 9.84; Mo -4.67 0.67 -8.88; Mo 4.78 0.67 -8.86; Mo -3.11 -1.46 -9.56; Mo 3.23 -1.45 -9.54; Mo -3.13 0.70 9.86; Mo 3.18 0.70 9.88; Mo -6.24 2.75 -8.14; Mo -4.71 2.78 9.16; Mo -1.53 -1.43 10.49; Mo 4.75 2.78 9.18; Mo 1.58 -1.43 10.51; Mo -6.28 -2.13 8.48; Mo 1.68 3.47 -10.24; Mo -1.53 3.48 -10.33; Mo 0.04 1.46 -11.20; Mo -6.25 -1.46 -9.52; Mo -4.68 -1.43 10.54; Mo 0.02 3.47 11.10; Mo 3.18 1.40 -11.13; Mo 4.74 -1.44 10.56; Mo -3.06 1.43 -11.17; Mo -4.69 3.45 -10.15; Mo 4.79 3.45 -10.12; Mo 1.66 -0.79 -11.57; Mo -1.53 -0.83 -11.59; Mo -6.28 0.71 9.92; Mo -3.11 3.48 11.13; Mo 3.12 3.49 11.21; Mo -1.57 1.37 12.08; Mo 1.63 1.40 12.11; Mo -4.70 -0.79 -11.57; Mo 4.79 -0.75 -11.56; Mo 0.02 -0.75 12.54; Mo -6.22 1.37 -11.10; Mo -3.09 -0.79 12.55; Mo 3.15 -0.79 12.55; Mo -4.73 1.43 12.15; Mo 4.77 1.46 12.18; Mo 1.16 -3.21 -12.74; Mo -1.41 -3.21 -12.90; Mo 3.66 -3.21 -12.47; Mo -6.27 3.50 11.31; Mo -3.90 -3.30 -12.61; Mo -6.26 -0.83 12.57; Mo 6.22 -3.21 -12.32"}, "run_times": ["relaxations with the learned potential PET-MAD, which propose the guest's sites, 3 runs (128 to 146 atoms): 122 to 175 s each on 16 vCPUs (AMD EPYC).", "r²SCAN relaxation, 19 runs (128 to 146 atoms): 177 to 5,169 s each on 8 vCPUs (AMD EPYC, AMD EPYC 9755, Intel Xeon).", "r²SCAN single point, with a search for lower electronic states, in the DFT code, 9 runs (128 to 146 atoms): 340 to 1,143 s each on 16 vCPUs (AMD EPYC, Intel Xeon).", "PBEsol stresses of the perfect crystal, for its lattice, in the DFT code (1 atoms): 5 s on 16 vCPUs (AMD EPYC).", "PBEsol single point, with a search for lower electronic states, in the DFT code, 2 runs (128 atoms): 144 to 467 s each on 16 vCPUs (AMD EPYC, Intel Xeon).", "RPBE stresses of the perfect crystal, for its lattice, in the DFT code (1 atoms): 4 s on 16 vCPUs (AMD EPYC).", "RPBE single point, with a search for lower electronic states, in the DFT code, 2 runs (128 atoms): 100 to 157 s each on 16 vCPUs (AMD EPYC, Intel Xeon).", "r²SCAN single point, with a search for lower electronic states, in the DFT code (146 atoms): 43 s on one H200.", "PBEsol single point, with a search for lower electronic states, in the DFT code, 2 runs (146 atoms): 29 to 30 s each on one H100.", "PBEsol single point, with a search for lower electronic states, in the DFT code, 2 runs (146 atoms): 21 to 32 s each on one H200.", "RPBE single point, with a search for lower electronic states, in the DFT code, 2 runs (146 atoms): 20 to 33 s each on one H100.", "RPBE single point, with a search for lower electronic states, in the DFT code, 2 runs (146 atoms): 25 to 26 s each on one H200.", "r²SCAN relaxation (146 atoms): 13 s on one H200.", "r²SCAN relaxation, 6 runs (146 to 147 atoms): 17 to 24 s each on one H100.", "r²SCAN single point, with a search for lower electronic states, in the DFT code, 3 runs (146 to 147 atoms): 79 to 92 s each on one H100."]}